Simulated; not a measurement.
{"material": "P6/mmm AlB₂(10-11) on Amm2 BaTiO₃(100)", "family": "metals on semiconductors and insulators", "design": {"substrate": "BaTiO3 Amm2", "film": "AlB2", "fit": 1}, "method": "One abrupt interface between two stoichiometric slabs in vacuum, at 0 K, with the film strained to the substrate. Indices are on the axes of each space group's standard setting. Each crystal was relaxed beforehand in r²SCAN+rVV10 in VASP. The learned potential PET-MAD ranked its faces and endings, and with D3 chose the arrangement, and but for magnetic metals and some other magnets set the film's thinning and inner displacements and each slab's far face, which DFT holds as they are. r²SCAN+rVV10 in our DFT code (PAW, 480 eV, dipole correction) relaxed up to 6 Å on each side of the interface, and the same atoms of each slab alone, for up to three pairs of endings. The values are those of the pair with the highest work of separation less the cost of its two cuts, which is the potential's less what the bare slabs gain in DFT. Band edges are those of the unstrained bulk crystals in HSE06, plus any spin–orbit shift from r²SCAN in VASP, lined up by the atoms' potentials in each slab's middle, and followed to the interface along any field there.", "check_against_measurements": {"summary": "The barriers were compared with published measurements on 249 pairs, whatever face was measured and with a pair's two barriers related by its measured gap, and were 0.45 eV off for electrons and 0.53 for holes (root mean square), with the largest misses on wide gaps. Their differences between two substrates under one metal beat predicting none, though for electrons only narrowly without the gaps of over 5 eV, but those between two metals on one substrate didn't: they were 0.44 eV off against 0.38, though 70% of those measured at 0.2 eV or more had the right sign. The works were compared with those of 62 pairs, mostly from liquid drops on ceramics or glass and then raised by 28% (the median by which the solid metals' calculated surface energies exceed their liquids' measured surface tensions), and were 0.76 J/m² too high on average, most of all on nitrides, SiC and diamond, and their differences were worse than predicting none (1.04 against 0.54 J/m²). The dipole is unchecked. Where two metals' barriers were calculated to differ by 0.65 eV or more, the measured difference was typically a third of that, so a ranking of metals is the calculation's, and may not hold in real contacts. The 25 electron barriers that were calculated at 0.6 eV or less, with 1.5 eV or more for holes, were 0.5 eV too low on average. About a fifth of the library was added after this comparison: most of its magnets, ordered alloys and semimetals, every crystal of over 24 atoms, and those with Pr, Nd or a noble gas. Eleven electron barriers with those metals, seven of them Cr's, were then 0.77 eV off, or 0.43 without Cr on BN, which was 2.2 eV too low. Three more were stopped unfinished.", "properties": {"electron barrier": {"bar": "missed, with an error in a change of substrate of 0.63 eV, against a bar of 0.40 and 1.31 for predicting no change", "least_change_taken_as_resolved": "0.65 eV"}, "hole barrier": {"bar": "missed, with an error in a change of substrate of 0.80 eV, against a bar of 0.40 and 1.71 for predicting no change", "least_change_taken_as_resolved": "0.8 eV"}}, "failed": {"a barrier's change between two metals on one substrate": "an error of 0.44 eV, against a bar of 0.40 and 0.38 for predicting no change", "work of separation": "an error in a change of 1.04 J/m², against a bar of 0.45 and 0.54 for predicting no change"}}, "known_limit": "Against measurements of liquid metals on crystals with a gap, this method's works of separation did worse than predicting no change. They are those of ideal, clean faces, and can be many times the measured ones, above all on diamond, SiC and nitrides.", "warnings": ["Nothing tests how far the two crystals would react in time, or whether this interface could be grown. Other faces, endings or oxygen contents can give very different values."], "caution": "Some of these results are doubtful; see the notes after them.", "substrate": {"formula": "BaTiO3", "space_group": "Amm2", "lattice_lengths_A": [3.972, 5.668, 5.683], "face": "(100)", "cells_in_the_ending": 1, "outer_planes_before_relaxing": "TiO₂, BaO at 2.0 Å", "on_the_relaxed_bare_face": "each element's outermost atom lies at a depth of 0.0 Å for O, 0.1 Å for Ti and 1.9 Å for Ba", "hse06_gap_eV": 3.52, "r2scan_rvv10_gap_without_spin_orbit_coupling_eV": 2.44, "spin_orbit_coupling_included": true, "bare_ionisation_energy_eV": 7.51, "bare_electron_affinity_eV": 4.0}, "film": {"formula": "AlB2", "space_group": "P6/mmm", "lattice_lengths_A": [2.988, 2.988, 3.265], "face": "(10-11)", "cells_in_the_ending": 1, "outer_planes_before_relaxing": "B, Al at 0.3 Å, B at 0.7 Å, B at 2.0 Å", "on_the_relaxed_bare_face": "each element's outermost atom lies at a depth of 0.0 Å for B and 0.0 Å for Al", "note": "The lattice lengths are the unstrained crystal's, and the bare levels the strained film's.", "bare_work_function_eV": 4.41}, "fit": "4 cells of AlB₂(10-11) on 3 of BaTiO₃(100), with [1-210] along [001], in 48.3 Å² and 147 atoms; the film is strained by +2.1% and −4.9% in the plane and +0.0% along its normal", "values": {"electron_barrier_eV": 0.19, "hole_barrier_eV": 3.32, "work_of_separation_J_per_m2": 1.49, "shortest_distance_across_A": 1.52, "interface_dipole_eV": 0.22}, "standard_errors": {"electron_barrier_eV": 0.2, "hole_barrier_eV": 0.2, "interface_dipole_eV": 0.2}, "definitions": {"electron_barrier_eV": "The substrate's conduction edge less the Fermi level.", "hole_barrier_eV": "The Fermi level less the substrate's valence edge.", "work_of_separation_J_per_m2": "The energy to part the interface into two relaxed slabs, with the film still strained.", "shortest_distance_across_A": "The shortest distance between an atom of the substrate and one of the film.", "interface_dipole_eV": "How far joining raises the film's levels against the substrate's, from where a common vacuum level puts them.", "standard_errors": "Rough allowances for tied endings, a field in a slab, charge in r²SCAN's bands or a semimetal's gap on the k-mesh. They aren't statistical, and leave out the method's own error."}, "search": ["the learned potential PET-MAD, with D3's dispersion, relaxed 32 placings of 2 pairs of endings, and has a work of separation of 2.02 J/m² for this one", "BaTiO₃ ends, before relaxing and in one cell of its face, in TiO₂, BaO at 2.0 Å", "AlB₂ ends, before relaxing and in one cell of its face, in B, Al at 0.3 Å, B at 0.7 Å, B at 2.0 Å"], "other_endings": ["in the same DFT with BaTiO₃ ending in BaO, TiO₂ at 2.0 Å, which ranks 0.38 J/m² behind: electron barrier 0.69 eV, hole barrier 2.83 eV, dipole +3.32 eV and work of separation 1.11 J/m², with a bare ionisation energy of 3.91 eV for BaTiO₃ and Al–O nearest across (its joined cell's furthest atom, of Al, moved 1.51 Å; less sure, for a rearranged joined cell and the start of a reaction or of mixing)"], "bonding": "shortest distance across 1.52 Å (B–O, the film's atom first); contacts within 1.17 times their covalent radii and 0.7 Å of both atoms' shortest: B–O 4.1 per nm² at 1.52 Å, Al–O 4.1 per nm² at 1.82–1.85 Å, B–Ti 4.1 per nm² at 2.32–2.46 Å, Al–Ti 2.1 per nm² at 2.66 Å", "structure": {"cell_A": [[4.024, 4.013, 0.0], [-8.016, 4.013, 0.0], [0.0, 0.0, 44.8]], "symbols": "Ba O Ti O O Ba O Ti O O Ba O Ti O O Ba O Ti O O Ba O Ti O O Ba O Ti O O Ba O Ti O O Ba O Ti O O Ba O Ti O O Ba O Ti O O Ba O Ti O O Ba O Ti O O Ba O Ti O O Ba O Ti O O Ba O Ti O O B Al B B Al B B Al B B Al B B Al B B Al B B Al B B Al B B Al B B Al B B Al B B Al B B Al B B Al B B Al B B Al B B Al B B Al B B Al B B Al B B Al B B Al B B Al B B Al B", "substrate_atoms": 75, "positions_from_the_learned_potential_A": [[-4.0, 4.01, 7.26], [-1.94, 6.08, 7.21], [-2.02, 5.99, 9.1], [-1.96, 4.08, 9.12], [-3.93, 6.06, 9.12], [-4.0, 4.02, 11.15], [-1.94, 6.08, 11.15], [-2.03, 5.98, 13.12], [-1.95, 4.09, 13.12], [-3.92, 6.07, 13.12], [-4.0, 4.02, 15.1], [-1.94, 6.08, 15.1], [-2.03, 5.98, 17.09], [-1.95, 4.09, 17.09], [-3.92, 6.07, 17.09], [-4.0, 4.02, 19.07], [-1.94, 6.08, 19.07], [-2.04, 5.99, 21.0], [-1.95, 4.12, 21.09], [-3.92, 6.08, 21.06], [-4.03, 4.06, 22.98], [-2.03, 6.16, 23.06], [-1.88, 5.85, 24.9], [-2.02, 4.05, 24.83], [-3.92, 6.18, 25.2], [-3.99, 8.02, 7.26], [2.07, 2.06, 7.21], [-6.03, 5.99, 9.1], [-5.97, 4.08, 9.12], [0.07, 2.05, 9.12], [-8.01, 4.02, 11.15], [2.07, 2.06, 11.15], [1.97, 1.97, 13.12], [-5.96, 4.09, 13.12], [0.09, 2.06, 13.12], [0.01, 0.01, 15.1], [2.07, 2.06, 15.1], [1.97, 1.97, 17.09], [-5.96, 4.09, 17.09], [0.09, 2.06, 17.09], [0.01, 0.01, 19.07], [2.07, 2.06, 19.07], [1.99, 1.98, 20.99], [-5.96, 4.11, 21.06], [0.11, 2.05, 21.06], [0.04, 0.05, 23.11], [-5.93, 6.08, 23.15], [2.05, 2.06, 25.1], [-5.93, 4.1, 25.25], [0.12, 2.07, 25.22], [0.02, 4.01, 7.26], [-1.95, 2.06, 7.21], [-2.03, 1.97, 9.1], [2.06, 4.08, 9.12], [-3.94, 2.05, 9.12], [0.02, 4.02, 11.15], [-1.95, 2.06, 11.15], [-2.04, 1.97, 13.12], [2.07, 4.09, 13.12], [-3.93, 2.06, 13.12], [0.02, 4.02, 15.1], [-1.95, 2.06, 15.1], [-2.04, 1.97, 17.09], [2.07, 4.09, 17.09], [-3.93, 2.06, 17.09], [0.02, 4.02, 19.07], [-1.95, 2.06, 19.07], [-2.03, 1.96, 21.02], [2.08, 4.08, 21.06], [-3.92, 2.05, 21.1], [0.07, 3.97, 23.01], [-1.87, 2.0, 23.03], [-2.16, 2.09, 24.95], [2.11, 4.12, 25.23], [-3.99, 2.04, 24.82], [-4.48, 6.72, 37.59], [-0.67, 0.89, 37.43], [-3.02, 7.27, 37.07], [-2.24, 6.49, 35.7], [-4.52, 6.76, 35.37], [-0.84, 1.06, 35.05], [-0.05, 0.27, 33.73], [-2.34, 6.58, 33.38], [-4.65, 6.89, 33.04], [-3.89, 6.12, 31.69], [-0.17, 0.38, 31.35], [-2.51, 6.76, 31.02], [2.37, 3.88, 29.64], [-4.02, 6.26, 29.29], [-0.31, 0.52, 28.84], [-3.48, 7.72, 27.55], [2.05, 4.14, 27.09], [-4.0, 6.29, 26.68], [-6.5, 4.72, 37.59], [1.34, 2.9, 37.43], [-5.03, 5.26, 37.07], [-4.26, 4.49, 35.7], [-6.53, 4.75, 35.37], [1.17, 3.07, 35.05], [1.96, 2.27, 33.73], [-4.35, 4.58, 33.38], [-6.66, 4.88, 33.04], [-5.9, 4.12, 31.69], [1.84, 2.39, 31.35], [-4.52, 4.74, 31.04], [0.35, 1.87, 29.64], [-6.03, 4.25, 29.28], [1.76, 2.48, 28.91], [-5.57, 5.8, 27.41], [0.04, 2.2, 27.05], [-6.07, 4.24, 26.71], [-0.48, 4.72, 37.59], [-4.68, 2.9, 37.43], [0.99, 5.26, 37.07], [1.76, 4.49, 35.7], [-0.51, 4.75, 35.37], [-4.85, 3.07, 35.05], [-4.06, 2.27, 33.73], [1.67, 4.58, 33.38], [-0.64, 4.88, 33.04], [0.12, 4.12, 31.69], [-4.22, 2.44, 31.4], [1.57, 4.67, 31.02], [-1.7, 5.95, 29.79], [0.02, 4.21, 29.46], [-4.31, 2.54, 29.16], [0.48, 5.74, 27.86], [-1.78, 6.05, 27.6], [-0.11, 4.34, 27.33], [-2.49, 2.71, 37.59], [-2.66, 4.9, 37.43], [-1.03, 3.25, 37.07], [-0.25, 2.48, 35.7], [-2.52, 2.74, 35.37], [-2.84, 5.08, 35.05], [-2.05, 4.28, 33.73], [-0.34, 2.57, 33.38], [-2.65, 2.87, 33.04], [-1.89, 2.11, 31.69], [-2.22, 4.43, 31.4], [-0.44, 2.66, 31.02], [-3.77, 3.99, 29.73], [-1.98, 2.2, 29.41], [-2.32, 4.54, 29.16], [-1.52, 3.75, 27.87], [-3.77, 4.0, 27.44], [-2.14, 2.36, 27.25]], "relaxed_positions_A": [[-4.0, 4.01, 7.26], [-1.94, 6.08, 7.21], [-2.02, 5.99, 9.1], [-1.96, 4.08, 9.12], [-3.93, 6.06, 9.12], [-4.0, 4.02, 11.15], [-1.94, 6.08, 11.15], [-2.03, 5.98, 13.12], [-1.95, 4.09, 13.12], [-3.92, 6.07, 13.12], [-4.0, 4.02, 15.1], [-1.94, 6.08, 15.1], [-2.03, 5.98, 17.09], [-1.95, 4.09, 17.09], [-3.92, 6.07, 17.09], [-4.0, 4.02, 19.07], [-1.94, 6.08, 19.07], [-2.04, 6.0, 21.03], [-1.95, 4.11, 21.09], [-3.94, 6.08, 21.05], [-4.01, 4.04, 22.98], [-2.04, 6.18, 23.05], [-1.9, 5.87, 24.93], [-2.03, 4.07, 24.84], [-3.92, 6.21, 25.28], [-3.99, 8.02, 7.26], [2.07, 2.06, 7.21], [-6.03, 5.99, 9.1], [-5.97, 4.08, 9.12], [0.07, 2.05, 9.12], [-8.01, 4.02, 11.15], [2.07, 2.06, 11.15], [1.97, 1.97, 13.12], [-5.96, 4.09, 13.12], [0.09, 2.06, 13.12], [0.01, 0.01, 15.1], [2.07, 2.06, 15.1], [1.97, 1.97, 17.09], [-5.96, 4.09, 17.09], [0.09, 2.06, 17.09], [0.01, 0.01, 19.07], [2.07, 2.06, 19.07], [2.0, 1.98, 21.0], [-5.96, 4.11, 21.05], [0.11, 2.05, 21.07], [0.02, 0.06, 23.12], [-5.91, 6.04, 23.15], [2.09, 2.01, 25.05], [-5.95, 4.1, 25.34], [0.12, 2.08, 25.15], [0.02, 4.01, 7.26], [-1.95, 2.06, 7.21], [-2.03, 1.97, 9.1], [2.06, 4.08, 9.12], [-3.94, 2.05, 9.12], [0.02, 4.02, 11.15], [-1.95, 2.06, 11.15], [-2.04, 1.97, 13.12], [2.07, 4.09, 13.12], [-3.93, 2.06, 13.12], [0.02, 4.02, 15.1], [-1.95, 2.06, 15.1], [-2.04, 1.97, 17.09], [2.07, 4.09, 17.09], [-3.93, 2.06, 17.09], [0.02, 4.02, 19.07], [-1.95, 2.06, 19.07], [-2.03, 1.96, 21.04], [2.08, 4.08, 21.08], [-3.93, 2.05, 21.09], [0.07, 3.97, 23.03], [-1.9, 2.03, 23.02], [-2.15, 2.08, 24.95], [2.09, 4.12, 25.17], [-4.0, 2.05, 24.84], [-4.49, 6.71, 37.69], [-0.67, 0.88, 37.53], [-3.02, 7.25, 37.17], [-2.25, 6.48, 35.8], [-4.52, 6.74, 35.47], [-0.85, 1.05, 35.15], [-0.05, 0.25, 33.83], [-2.34, 6.57, 33.48], [-4.65, 6.87, 33.14], [-3.89, 6.11, 31.8], [-0.14, 0.34, 31.44], [-2.51, 6.74, 31.11], [2.37, 3.85, 29.77], [-4.02, 6.25, 29.31], [-0.3, 0.5, 29.04], [-3.59, 7.81, 27.58], [2.07, 4.11, 27.03], [-4.09, 6.38, 26.78], [-6.5, 4.7, 37.69], [1.34, 2.88, 37.53], [-5.04, 5.25, 37.17], [-4.26, 4.47, 35.8], [-6.53, 4.74, 35.47], [1.17, 3.05, 35.15], [1.96, 2.26, 33.83], [-4.35, 4.56, 33.48], [-6.67, 4.87, 33.14], [-5.9, 4.1, 31.8], [1.87, 2.34, 31.44], [-4.52, 4.73, 31.13], [0.37, 1.85, 29.76], [-6.04, 4.23, 29.26], [1.76, 2.47, 29.02], [-5.56, 5.78, 27.47], [0.03, 2.17, 26.97], [-6.2, 4.33, 26.82], [-0.48, 4.7, 37.69], [-4.68, 2.88, 37.53], [0.98, 5.25, 37.17], [1.76, 4.47, 35.8], [-0.51, 4.74, 35.47], [-4.85, 3.05, 35.15], [-4.06, 2.26, 33.83], [1.67, 4.56, 33.48], [-0.65, 4.87, 33.14], [0.12, 4.1, 31.8], [-4.23, 2.43, 31.47], [1.57, 4.66, 31.14], [-1.72, 5.95, 29.82], [0.06, 4.15, 29.53], [-4.29, 2.51, 29.22], [0.54, 5.69, 27.93], [-1.68, 5.92, 27.58], [-0.05, 4.27, 27.38], [-2.49, 2.69, 37.69], [-2.67, 4.89, 37.53], [-1.03, 3.24, 37.17], [-0.25, 2.47, 35.8], [-2.53, 2.73, 35.47], [-2.84, 5.06, 35.15], [-2.05, 4.26, 33.83], [-0.35, 2.56, 33.48], [-2.66, 2.86, 33.14], [-1.9, 2.1, 31.8], [-2.23, 4.43, 31.47], [-0.43, 2.65, 31.14], [-3.76, 3.98, 29.81], [-1.93, 2.13, 29.46], [-2.3, 4.5, 29.22], [-1.47, 3.68, 27.95], [-3.72, 3.97, 27.45], [-2.11, 2.32, 27.25]], "largest_force_eV_per_A": 0.05}, "notes_on_the_results": {"warnings": ["The Fermi level has reached r²SCAN's own conduction band, whose carriers hold it back, so the barriers are less sure. The edges are read just behind the relaxed atoms."]}, "run_times": ["structure search with the learned potential PET-MAD and D3 (147 atoms): 304 s on 16 vCPUs (Intel Xeon).", "r²SCAN+rVV10 potentials and edges of a bulk crystal in our DFT code (5 atoms): 17 s on 16 vCPUs (Intel Xeon).", "HSE06 band edges of a bulk crystal in our DFT code (5 atoms): 19 s on 16 vCPUs (Intel Xeon).", "r²SCAN+rVV10 relaxation of a slab in our DFT code, 5 runs (72 to 147 atoms): 56 to 573 s each on 16 vCPUs (AMD EPYC).", "r²SCAN+rVV10 single point of a slab in our DFT code, 5 runs (72 to 147 atoms): 31 to 194 s each on 16 vCPUs (AMD EPYC, Intel Xeon)."]}